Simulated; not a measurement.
{"title": "Electromigration barriers: the Al antisite with a vacancy in PdAl", "crystal": {"formula": "PdAl", "structure": "B20", "space group": "P2_13 (198)", "r²SCAN conventional cell's edges in Å, and its angles": [4.866, 4.866, 4.866, 90.0, 90.0, 90.0]}, "method": "Plane-wave PAW DFT in our DFT code, in a periodic cell of 128 sites, at the perfect crystal's lattice at 0 K, with no spin–orbit coupling or zero-point energy. The learned potential PET-MAD proposed the starting structures, and gives none of the values. Structures and vibrations are r²SCAN's, without spin, with 0.25 eV of Gaussian smearing and k-points about 0.23 Å⁻¹ apart. Energies are single points on an interpolated mesh that is three times as fine, extrapolated from 0.15 eV of smearing to none, each with a search for lower electronic and magnetic states at 0.32 Å⁻¹. PBEsol and RPBE take those structures, scaled to their own volumes of the crystal. The smooth cutoff's middle is 390 eV in r²SCAN and 360 eV in the others. Each energy is corrected to zero pressure, by r²SCAN's stress and bulk modulus. The vibrations of form 2, form 3, form 4, form 5, the saddle of hop 6, the saddle of hop 7, the saddle of hop 9 and the saddle of hop 10 were run separately, in 136 minutes on an H100, and aren't among its listed runs.", "lab_check": "This method missed its lab check. The main method differed from the measured values of 12 energies of vacancies' formation and migration by 12% on average; 5 elements' activation energies of self-diffusion by 3% on average; 5 elements' diffusion coefficients at high temperatures by a factor of 6.9 on average (all too low); 7 tracers' activation energies in compounds by 27% on average (5 too high); and 4 tracers' diffusion coefficients in compounds by a factor of 110 on average (all too low). Those are in Al, Co, Cu, Mo, MoSi2, Ni2Si, Ni3Al, NiAl, TiAl and W, and we found no firm value for Ru, Rh or Ir. Only the compounds' tracers were outside our limits. Compounds were taken as exactly stoichiometric, though a slight excess of one element can move their energies by more than these misses.", "our_tests": "In r²SCAN, in five or six crystals of high symmetry, cells of over twice the size moved 24 single defects' formation energies by 2% on average (0.13 eV at most), and 10 vacancies' barriers by 2% (0.08 eV). One of those cells' 9 searches for an interstitial missed its lowest form, by 0.2 eV. Denser k-points moved such energies by under 1% on average, and prefactors by up to threefold. A second search, on another potential, repeated 20 of 20 defects' barriers, and VASP's single points differed on 13 by under 1% on average (0.04 eV at most). A search can still miss a lower form or route. ", "about": "As this defect travels it carries 1 Al atom with it and 2 Pd atoms the other way. A migration barrier is the highest saddle of the lowest route found on which the defect advances without end, over the lowest form that has the same atoms, which needn't lie on that route. How much it carries depends on its number too, so the activation energy adds its formation energy, with atoms taken from or given to the bulk. That is an effective energy at 300 °C, with the chemical potentials that the bulk's single defects set at the exact composition. Rates are from classical harmonic transition-state theory, with the forms in equilibrium with each other, and are poor for barriers under about 0.15 eV. All methods use r²SCAN's vibrations of all the free atoms, in which any mode under 1.0 THz counts as that, but for a saddle's unstable one. Diffusion is that of a walk on the listed hops. A hop with no prefactor of its own takes that of r²SCAN's limiting one, and a form with no vibrations of its own takes the entropy of r²SCAN's lowest. The walk's count of parallel paths can be threefold off. The temperatures stand for a working chip, an accelerated test and the hottest step in making its wiring, at zero pressure. The current's force isn't calculated here. Lengths are in Å, volumes in Å³, charges in e and moments in μB. Bader charges are rough, and are left out where the program found their basins unstable.", "search": {"about": "The potential tried hops of near atoms of either element into an empty site, and of two in a chain where one alone fell back. The defect had to stay within about 5 Å across, with at most three further misplaced atoms or empty sites. It sought no saddle over 7 eV. r²SCAN screened the likely hops by single points, and refined the lowest routes by climbing-image elastic bands.", "on the potential": {"forms": 337, "elastic bands": 604}, "in r²SCAN": {"single points": 48, "relaxations": 8, "elastic bands": 10}}, "effective formation energy of its lowest form, eV": {"r²SCAN": 3.13, "PBEsol": 3.15, "RPBE": 2.83, "spread": "0.32 eV, or 10% of their mean size"}, "binding energy of form 1 against its parts far apart (Pd vacancy and Al on Pd's site), in eV, positive if bound": {"r²SCAN": 0.09, "PBEsol": 0.09, "RPBE": 0.08}, "supercell": [[9.731, 9.731, 0.0], [9.731, 0.0, 9.731], [9.731, -9.731, 0.0]], "perfect crystal, in r²SCAN": {"Al": {"mean Bader charge": 1.9, "mean Bader volume": 6.3}, "Pd": {"mean Bader charge": -1.9, "mean Bader volume": 22.5}}, "forms, with energies over each method's lowest": [{"form": 1, "energy, eV": {"r²SCAN": 0.0, "PBEsol": 0.0, "RPBE": 0.0}, "in r²SCAN": {"parts": [{"part": "Pd vacancy", "neighbours": {"Al": "1 at 2.30, 1 at 2.52, 2 at 2.54, 2 at 2.64, 1 at 2.66", "Pd": "4 at 2.95 to 2.97, 2 at 2.99"}, "neighbours in the perfect cell": {"Al": "1 at 2.56, 3 at 2.58, 3 at 2.65", "Pd": "6 at 3.00"}}, {"part": "Al on Pd's site", "neighbours": {"Al": "1 at 2.64, 2 at 2.73, 2 at 2.77, 1 at 2.79, 1 at 2.81", "Pd": "1 at 2.82, 2 at 2.86, 1 at 2.90, 1 at 2.93, 1 at 2.96"}}], "the parts' distances from each other, from an antisite's lattice site": [4.79], "structure": {"elements, in order": "Al65Pd62", "positions": [[13.8477, -5.6162, 4.1161], [3.313, 0.7714, 1.7315], [11.4751, -6.3966, 0.7634], [20.2337, 1.7351, 3.3081], [8.9631, -0.7534, 4.1012], [8.0592, -4.1357, 1.666], [6.5466, -1.6937, 0.7482], [15.354, 6.5316, 3.1843], [8.9758, 4.1039, 4.0975], [8.0654, 0.7506, 1.6739], [6.5533, 3.1973, 0.7514], [5.6532, 1.6837, 3.193], [18.7345, -5.6546, 8.921], [8.0876, 0.7886, 6.5493], [16.2795, -6.5409, 5.6359], [25.1153, 1.6899, 8.0508], [18.7045, -0.7488, 4.11], [8.0571, 5.6401, 1.6826], [16.2629, -1.6713, 0.7516], [15.3511, -3.1952, 3.1946], [13.8205, -0.7547, 4.1227], [12.9276, -4.0802, 1.6874], [11.4069, -1.6698, 0.753], [10.4853, -3.1757, 3.2014], [13.8259, -0.7494, 8.9792], [12.9198, -4.112, 6.5423], [11.4079, -1.6732, 5.6396], [20.2163, 6.5402, 8.0587], [13.8357, 4.1069, 4.1121], [12.9104, 0.759, 1.6819], [11.4098, 3.1783, 0.7643], [10.479, 1.684, 3.1914], [13.8437, 4.1084, 8.9638], [12.8956, 0.7573, 6.5595], [11.368, 3.1915, 5.6216], [10.3934, 1.8132, 7.8401], [13.8474, 8.972, 4.1096], [12.9299, 5.6029, 1.6833], [11.4363, 7.9431, 0.7553], [10.482, 6.5609, 3.1853], [23.565, -0.7646, 8.9694], [12.9104, 5.624, 6.5293], [21.1369, -1.6682, 5.6059], [20.212, -3.1935, 8.0357], [18.7065, -0.7672, 8.9712], [17.8009, -4.1085, 6.536], [16.2654, -1.6812, 5.632], [15.3563, -3.1962, 8.055], [18.6999, 4.1102, 4.1046], [17.6655, 0.7615, 1.7129], [16.2894, 3.1832, 0.737], [15.3305, 1.6719, 3.2051], [18.7019, 4.1016, 8.9632], [17.7763, 0.755, 6.5494], [16.2629, 3.185, 5.6217], [15.3286, 1.6676, 8.0603], [18.649, 8.9295, 8.9249], [17.7802, 5.613, 6.5372], [16.2759, 8.0512, 5.612], [15.3444, 6.5354, 8.0505], [23.5783, 4.092, 8.9792], [22.6702, 0.7536, 6.5564], [21.1496, 3.1948, 5.648], [20.2182, 1.6755, 8.0644], [10.461, -8.9734, 0.6709], [11.4501, -5.5651, 3.1721], [12.908, -8.0148, 4.1655], [13.8989, -6.5601, 1.7152], [5.588, -4.1587, 0.7124], [6.5775, -0.7199, 3.1376], [8.0147, -3.1616, 4.1366], [9.0058, -1.7247, 1.7085], [5.6049, 0.7159, 0.7032], [16.3232, -5.5844, 3.159], [8.0238, 1.7354, 4.1772], [9.0068, 3.151, 1.7037], [15.3334, -9.0085, 5.5873], [16.3557, -5.5917, 8.0015], [17.8233, -8.0387, 9.0221], [15.3191, -4.144, 0.7223], [16.2896, -0.7367, 3.1754], [17.7561, -3.1473, 4.1469], [18.7711, -1.636, 1.6826], [10.4312, -4.1256, 0.7171], [11.4403, -0.717, 3.158], [12.8853, -3.1501, 4.157], [13.8747, -1.7054, 1.7185], [10.4502, -4.15, 5.5898], [11.387, -0.6602, 8.0942], [12.8981, -3.172, 9.0023], [13.8625, -1.7098, 6.5968], [10.4471, 0.7164, 0.7203], [11.4385, 4.1496, 3.1561], [12.8753, 1.7158, 4.1558], [13.8824, 3.1465, 1.7172], [10.4419, 0.7259, 5.5645], [21.1562, -5.5753, 7.9887], [12.7518, 1.7099, 9.0708], [13.8703, 3.141, 6.5889], [10.4391, 5.5682, 0.7277], [21.1661, -0.6473, 3.0527], [12.8704, 6.5953, 4.1377], [4.1543, -1.7232, 1.7077], [20.1597, -4.1684, 5.5734], [21.1742, -0.7262, 8.0111], [22.6046, -3.1601, 9.0099], [23.6079, -1.7165, 6.5686], [15.3247, -4.1531, 5.5949], [16.3058, -0.7276, 8.0207], [17.754, -3.17, 9.0018], [18.7414, -1.7062, 6.57], [15.302, 0.7256, 0.7047], [16.3195, 4.1318, 3.1373], [17.7399, 1.7081, 4.1564], [9.0862, -6.6814, 1.6979], [15.3017, 0.7125, 5.5962], [16.3031, 4.1365, 8.0133], [17.7446, 1.7067, 9.0053], [18.7413, 3.1437, 6.5738], [15.3107, 5.5805, 5.5803], [26.028, -0.7156, 7.9998], [17.7348, 6.5654, 9.0184], [9.0162, -1.7304, 6.5653], [20.1858, 0.7097, 5.6061], [21.1763, 4.1432, 8.029], [22.62, 1.7116, 9.0119], [13.8814, -6.575, 6.5879]]}}}, {"form": 2, "energy, eV": {"r²SCAN": 0.03, "PBEsol": 0.03, "RPBE": 0.03}, "in r²SCAN": {"parts": ["Pd vacancy", "Al on Pd's site"], "the parts' distances from each other, from an antisite's lattice site": [4.87], "its vibrations' entropy over form 1's, with thermal expansion, in k": 0.1, "its share of these defects at 300 °C": 0.24}}, {"form": 3, "energy, eV": {"r²SCAN": 0.06, "PBEsol": 0.06, "RPBE": 0.06}, "in r²SCAN": {"parts": ["Pd vacancy", "Al on Pd's site"], "the parts' distances from each other, from an antisite's lattice site": [4.79], "its vibrations' entropy over form 1's, with thermal expansion, in k": 0.2, "its share of these defects at 300 °C": 0.15}}, {"form": 4, "energy, eV": {"r²SCAN": 0.07, "PBEsol": 0.07, "RPBE": 0.07}, "in r²SCAN": {"parts": ["Pd vacancy", "Al on Pd's site"], "the parts' distances from each other, from an antisite's lattice site": [4.32], "its vibrations' entropy over form 1's, with thermal expansion, in k": 0.1, "its share of these defects at 300 °C": 0.12}}, {"form": 5, "energy, eV": {"r²SCAN": 0.12, "PBEsol": 0.12, "RPBE": 0.12}, "in r²SCAN": {"parts": ["Pd vacancy", "Al on Pd's site"], "the parts' distances from each other, from an antisite's lattice site": [4.32], "its vibrations' entropy over form 1's, with thermal expansion, in k": 0.3, "its share of these defects at 300 °C": 0.05}}, {"form": 6, "energy, eV": {"r²SCAN": 0.13, "PBEsol": 0.13, "RPBE": 0.12}, "in r²SCAN": {"parts": ["Pd vacancy", "Al on Pd's site"], "the parts' distances from each other, from an antisite's lattice site": [4.87]}}, {"form": 7, "energy, eV": {"r²SCAN": 0.21, "PBEsol": 0.21, "RPBE": 0.19}, "in r²SCAN": {"parts": ["Pd vacancy", "Al on Pd's site"], "the parts' distances from each other, from an antisite's lattice site": [3.0]}}, {"form": 8, "energy, eV": {"r²SCAN": 0.26, "PBEsol": 0.26, "RPBE": 0.23}, "in r²SCAN": {"parts": ["Pd vacancy", "Al on Pd's site"], "the parts' distances from each other, from an antisite's lattice site": [3.0]}}], "hops, with energies likewise": [{"hop": 1, "from form": 3, "to form": 1, "moves": ["Al goes 2.33 Å along about ⟨201⟩, from Al's site to Pd's site", "Al goes 2.28 Å along about ⟨111⟩, from Pd's site to Al's site"], "saddle, eV": {"r²SCAN": 0.8, "PBEsol": 0.75, "RPBE": 0.65}}, {"hop": 2, "from form": 5, "to form": 4, "moves": ["Al goes 2.53 Å along about ⟨120⟩, from Al's site to Pd's site", "Al goes 2.4 Å, from Pd's site to Al's site"], "saddle, eV": {"r²SCAN": 0.9, "PBEsol": 0.86, "RPBE": 0.76}}, {"hop": 3, "from form": 2, "to form": 6, "moves": ["Al goes 2.41 Å along about ⟨201⟩, from Pd's site to Al's site", "Al goes 2.3 Å along about ⟨20-1⟩, from Al's site to Pd's site"], "saddle, eV": {"r²SCAN": 0.9, "PBEsol": 0.84, "RPBE": 0.75}}, {"hop": 4, "from form": 7, "to form": 8, "moves": ["Al goes 3.1 Å, from Pd's site to Pd's site"], "saddle, eV": {"r²SCAN": 1.7, "PBEsol": 1.64, "RPBE": 1.46}}, {"hop": 5, "from form": 8, "to form": 7, "moves": ["Pd goes 2.84 Å along about ⟨121⟩, from Pd's site to Pd's site"], "saddle, eV": {"r²SCAN": 1.77, "PBEsol": 1.81, "RPBE": 1.53}}, {"hop": 6, "from form": 4, "to form": 2, "moves": ["Pd goes 2.96 Å along about ⟨1-12⟩, from Pd's site to Pd's site"], "saddle, eV": {"r²SCAN": 2.06, "PBEsol": 2.1, "RPBE": 1.81}, "r²SCAN Vineyard prefactor from form 1, THz": 14.0}, {"hop": 7, "from form": 6, "to form": 3, "moves": ["Pd goes 2.94 Å along about ⟨12-1⟩, from Pd's site to Pd's site"], "saddle, eV": {"r²SCAN": 2.11, "PBEsol": 2.13, "RPBE": 1.84}, "r²SCAN Vineyard prefactor from form 1, THz": 19.0}, {"hop": 8, "from form": 1, "to form": 5, "moves": ["Pd goes 2.95 Å along about ⟨211⟩, from Pd's site to Pd's site"], "saddle, eV": {"r²SCAN": 2.13, "PBEsol": 2.16, "RPBE": 1.87}, "r²SCAN Vineyard prefactor from form 1, THz": 13.0}, {"hop": 9, "from form": 1, "to form": 7, "moves": ["Pd goes 2.98 Å, from Pd's site to Pd's site"], "saddle, eV": {"r²SCAN": 2.15, "PBEsol": 2.17, "RPBE": 1.87}, "r²SCAN Vineyard prefactor from form 1, THz": 11.0}, {"hop": 10, "from form": 3, "to form": 3, "moves": ["Pd goes 2.97 Å along about ⟨1-21⟩, from Pd's site to Pd's site"], "saddle, eV": {"r²SCAN": 2.16, "PBEsol": 2.19, "RPBE": 1.9}, "r²SCAN Vineyard prefactor from form 1, THz": 14.0}], "directions": {"in any direction": {"the hops in one period of r²SCAN's route, each in some orientation and sense": [8, 2, 6, 3, 7, 1, 8, 2, 6, 3, 7, 1, 8, 2, 6, 3, 7, 1], "limiting hop": {"r²SCAN": 8, "PBEsol": 8, "RPBE": 8}, "migration barrier, eV": {"r²SCAN": 2.13, "PBEsol": 2.16, "RPBE": 1.87, "spread": "0.30 eV, or 15% of their mean size"}, "activation energy, with its formation, eV": {"r²SCAN": 5.25, "PBEsol": 5.31, "RPBE": 4.7, "spread": "0.62 eV, or 12% of their mean size"}, "r²SCAN migration volume": 5.9, "rates": {"r²SCAN unstable mode, i THz": 2.6, "r²SCAN Vineyard prefactor from form 1, in the fixed cell, THz": 13.0, "prefactor with thermal expansion, as used, THz": 170.0, "log10 of the passages over one such saddle each way, per second, over the number of defects in the lowest form": {"100 °C": {"r²SCAN": -14.5, "PBEsol": -15.0, "RPBE": -11.0, "spread": 4.0}, "300 °C": {"r²SCAN": -4.5, "PBEsol": -4.8, "RPBE": -2.2, "spread": 2.6}, "400 °C": {"r²SCAN": -1.7, "PBEsol": -2.0, "RPBE": 0.2, "spread": 2.2}}}, "log10 of the defect's own diffusion coefficient at 300 °C, in cm²/s": {"r²SCAN": -20.6, "PBEsol": -20.9, "RPBE": -18.3}, "limiting saddle, in r²SCAN": {"moving atoms": [{"element": "Pd", "off the straight line": 0.49, "neighbours": {"Al": "1 at 2.33, 1 at 2.45, 1 at 2.52, 1 at 2.59, 1 at 2.63", "Pd": "1 at 2.66"}, "Bader charge": -1.69, "Bader volume": 24.9}], "structure": {"elements, in order": "Al65Pd62", "positions": [[13.8489, -5.619, 4.0923], [3.3343, 0.7679, 1.7264], [11.3973, -6.372, 0.6702], [20.2502, 1.7324, 3.3355], [8.9661, -0.7345, 4.1016], [8.0254, -4.0433, 1.7731], [6.5559, -1.6835, 0.75], [15.3484, 6.5302, 3.2044], [8.9993, 4.113, 4.088], [8.0691, 0.7577, 1.6665], [6.5505, 3.1944, 0.7416], [5.6498, 1.6857, 3.1723], [18.3598, -5.5636, 9.3801], [8.0879, 0.7823, 6.5341], [16.2682, -6.5492, 5.6125], [25.1162, 1.6731, 8.0486], [18.7133, -0.7618, 4.1052], [8.0616, 5.6345, 1.6648], [16.2621, -1.6849, 0.7437], [15.352, -3.2071, 3.1801], [13.8292, -0.7624, 4.1152], [12.9149, -4.0974, 1.6586], [11.4209, -1.6734, 0.7415], [10.4961, -3.1744, 3.2059], [13.855, -0.7641, 8.9698], [12.9386, -4.121, 6.5291], [11.4267, -1.6805, 5.6282], [20.2235, 6.5301, 8.0491], [13.8221, 4.1131, 4.1221], [12.9057, 0.7449, 1.679], [11.4082, 3.1742, 0.7471], [10.4825, 1.6867, 3.1874], [13.8145, 4.1149, 8.9134], [12.9185, 0.7542, 6.5603], [11.4335, 3.218, 5.5966], [10.459, 1.6621, 7.8893], [13.8598, 8.9655, 4.108], [12.9466, 5.6017, 1.6729], [11.4552, 7.9345, 0.7431], [10.4993, 6.5801, 3.1201], [23.5677, -0.7743, 8.9648], [12.8461, 5.5469, 6.5802], [21.1581, -1.6486, 5.5826], [20.2678, -3.2212, 8.0109], [18.7253, -0.7532, 8.9621], [17.837, -4.1153, 6.5219], [16.2878, -1.6929, 5.6252], [15.3687, -3.1934, 8.0401], [18.6977, 4.1108, 4.1361], [17.6556, 0.7445, 1.7116], [16.1979, 3.1108, 0.7941], [15.3308, 1.6621, 3.2198], [18.7084, 4.1005, 8.9569], [17.7846, 0.7533, 6.5517], [16.276, 3.176, 5.6333], [15.3226, 1.6663, 8.0582], [18.6705, 8.9387, 8.9156], [17.7848, 5.6137, 6.5431], [16.265, 8.0453, 5.6175], [15.3426, 6.5236, 8.046], [23.5707, 4.089, 8.977], [22.6828, 0.7403, 6.5486], [21.1608, 3.1927, 5.6408], [20.226, 1.675, 8.0617], [10.4649, -8.9896, 0.7226], [11.4462, -5.5729, 3.1546], [12.9239, -8.018, 4.1583], [13.879, -6.5567, 1.6783], [5.6106, -4.1705, 0.708], [6.5849, -0.7175, 3.1335], [8.0278, -3.1433, 4.1644], [9.023, -1.701, 1.7153], [5.613, 0.7136, 0.6967], [16.3307, -5.593, 3.1475], [8.026, 1.7359, 4.1618], [9.0116, 3.1537, 1.6927], [15.3425, -9.0083, 5.5782], [16.3038, -5.597, 7.9938], [17.8413, -8.0329, 9.0244], [15.3196, -4.1529, 0.71], [16.2903, -0.7522, 3.1708], [17.7589, -3.1466, 4.1199], [18.7714, -1.6278, 1.661], [10.4163, -4.1043, 0.7112], [11.4449, -0.7243, 3.1521], [12.8944, -3.1617, 4.1401], [13.8764, -1.7187, 1.7114], [10.4651, -4.1487, 5.59], [11.4328, -0.7071, 8.0826], [12.9194, -3.1822, 8.9893], [13.8807, -1.7169, 6.579], [10.457, 0.718, 0.7166], [11.4443, 4.1457, 3.1239], [12.8776, 1.6981, 4.1489], [13.8594, 3.1367, 1.7311], [10.4623, 0.7132, 5.5581], [19.7078, -5.6957, 7.4893], [12.7512, 1.7241, 9.0741], [13.8702, 3.1397, 6.5812], [10.4482, 5.5662, 0.7065], [21.1756, -0.6346, 3.0279], [12.8872, 6.5957, 4.1253], [4.1714, -1.7298, 1.7014], [20.2244, -4.0635, 5.4504], [21.1825, -0.7269, 8.0038], [22.6056, -3.1814, 8.9958], [23.5995, -1.742, 6.5694], [15.3459, -4.1637, 5.5849], [16.32, -0.7307, 8.0149], [17.7535, -3.1337, 9.0056], [18.7579, -1.707, 6.5707], [15.2878, 0.7017, 0.7156], [16.3084, 4.1275, 3.1692], [17.7408, 1.691, 4.1695], [9.0548, -6.711, 1.7868], [15.3167, 0.7014, 5.5957], [16.3161, 4.1312, 8.0128], [17.7485, 1.708, 8.9963], [18.7547, 3.1425, 6.5741], [15.3013, 5.5715, 5.5993], [26.0352, -0.7175, 7.9967], [17.742, 6.5707, 9.0075], [9.0307, -1.7262, 6.5589], [20.1907, 0.7046, 5.6105], [21.1856, 4.1406, 8.0176], [22.6266, 1.7049, 9.0052], [13.8805, -6.5875, 6.5746]]}}}}, "for reference, copper's vacancy, calculated alike": {"migration barrier, eV": {"r²SCAN": 0.81, "PBEsol": 0.82, "RPBE": 0.69}, "activation energy, with its formation, eV": {"r²SCAN": 1.96, "PBEsol": 2.07, "RPBE": 1.68}}, "run_times": ["r²SCAN relaxation of the crystal, and its stresses in each functional, in our DFT code (8 atoms): 43 s on 16 vCPUs (AMD EPYC).", "r²SCAN relaxation in our DFT code (128 atoms): 6 s on one H200.", "r²SCAN single point, with a search for lower electronic states, in our DFT code (128 atoms): 18 s on one H200.", "PBEsol single point, with a search for lower electronic states, in our DFT code (128 atoms): 12 s on one H200.", "RPBE single point, with a search for lower electronic states, in our DFT code (128 atoms): 12 s on one H200.", "r²SCAN vibrations in our DFT code, 2 runs (128 atoms): 12 to 14 s each on one H200.", "search for forms and paths on a learned potential (127 atoms): 5,457 s on 16 vCPUs (AMD EPYC).", "r²SCAN single points on proposed structures in our DFT code, 8 runs (127 atoms): 15 to 18 s each on one H100.", "r²SCAN relaxation in our DFT code, 8 runs (127 atoms): 9 to 14 s each on one H100.", "r²SCAN climbing-image elastic band in our DFT code, 10 runs (127 atoms): 25 to 30 s each on one H100.", "r²SCAN single point, with a search for lower electronic states, in our DFT code, 18 runs (127 atoms): 20 to 27 s each on one H100.", "PBEsol single point, with a search for lower electronic states, in our DFT code, 18 runs (127 atoms): 14 to 21 s each on one H100.", "RPBE single point, with a search for lower electronic states, in our DFT code, 18 runs (127 atoms): 14 to 21 s each on one H100.", "r²SCAN vibrations, for some of the atoms, in our DFT code, 16 runs (127 atoms): 114 to 140 s each on one H100."]}